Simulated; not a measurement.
{"subject": "Diffusion of N as an interstitial along the coincidence interface of tetragonal MoSi2(110) with N-terminated wurtzite AlN(000-1)", "series": ["Interstitials diffusing along the coincidence interface of tetragonal MoSi2(110) with N-terminated wurtzite AlN(000-1), in which the moving element changes", "Diffusion of N as an interstitial along interfaces of MoSi2 (C11b), in which the liner or cap changes"], "method": "Plane-wave PAW r²SCAN, at a cutoff of 510 eV, with no spin–orbit coupling, zero-point energy, tunnelling or entropy. The periodic cell has 153 sites and one defect, 9.0 Å from its images. Its size is fixed, as are the atoms at its second interface, 15.7 Å away through the MoSi2 and 10.5 Å on the other side. The perfect crystal's cell has 81 sites, and meshes that are about as dense. The perfect crystal's lowest form was also relaxed in r²SCAN in a cell of 432 sites. That changes its lowest energy by -0.02 eV in r²SCAN, -0.02 eV in PBEsol and -0.03 eV in RPBE, and the segregation energies count from there. The perfect crystal's barriers are still the smaller cell's. A learned potential proposed the defect's forms and the hops between them, some of several atoms at once, from 4.5 Å into the MoSi2, where heights are negative, to 1.0 Å beyond the interface. The guest wasn't tried on the sites of the AlN or inside that, where it may lie lower. An optimiser of ours then relaxed on r²SCAN's forces the forms that might be lowest, and the forms and saddles of the lowest routes, aiming at 0.03 eV/Å, on 6 k-points and with a Gaussian smearing of 0.25 eV. Those runs had no spin. For some lesser hop it found only a path that stays under the route's top, and no saddle. Hops in which atoms pass from site to site in a ring round the cell, or that take an antisite about half its width from the rest of the defect, were left out. Each relaxed hop was traced from end to end, in steps that move no atom by more than about 1 Å, so a short one may have no points but its ends and its top. No frequencies were calculated. Each energy is a single point on 30 k-points, with a search for lower electronic states, extrapolated from a smearing of 0.15 eV. There the program solves a few k-points and interpolates to the rest, and the search's trials take a coarser mesh. The other methods are such single points on r²SCAN's deciding structures, on 30 k-points, scaled to their own volume of MoSi2: PBEsol (480 eV, lengths × 0.9978) and RPBE (480 eV, lengths × 1.0101). Lengths, charges and moments are r²SCAN's. A route is a chain of hops that carries N on without end, at least partly along the named direction, and its migration barrier is its highest point over that defect's lowest form. Each migration barrier counts from the lowest state in its own cell, so where the interface binds the mover it can have a higher one than the crystal and still carry more.", "known_errors": "In random cases without a gap, a second search, twice as hard and on another potential, changed the easiest direction's value by 0.03 eV on average (2% of the mean value), and by over 0.1 eV in 4 of 32, and the other direction's by 0.02 eV on average (1% of the mean value), and by over 0.1 eV in 3 of 32. In tests, mostly of metals' grain boundaries, a new search in a cell of about twice the area changed the easiest direction's value by 0.15 eV on average (8% of the mean value), and by over 0.1 eV in 7 of 12, and the other direction's by 0.13 eV on average (6% of the mean value), and by over 0.1 eV in 3 of 11. One ordered boundary or interface at 0 K isn't a real one, which is more disordered and has many routes. In MoSi2 and WSi2 a defect's energy can converge slowly with the cell's size. So a weak binding's sign may differ at a lower coverage. ", "lab_check": "This sort missed its lab check, of activation energies along wires' interfaces. Differences between liners or caps were off by 0.39 eV, or 128% of their measured size. Real liners and caps are often amorphous, and ours are crystals.", "clean_interface": {"method": "r²SCAN", "surface_cells_of_wire_and_partner": [4, 9], "angle_between_their_shortest_lattice_vectors_deg": 0.1, "wire_strain_percent": 0, "partner_principal_strains_percent": [-2.8, -3.1], "wire_thickness_A": 15.7, "partner_thickness_A": 10.5, "wire_atoms_in_a_full_layer": 12, "wire_atoms_added_at_the_interface": 9, "wires_outer_layers": [{"atoms": 9, "spacing_from_the_partners_first_layer_A": 1.87}], "pairs_across_the_interface": {"Mo-Al": {"shortest_A": 3.15, "within_3.3_A": {"pairs_per_nm2": 9.9, "mean_A": 3.2}}, "Mo-N": {"shortest_A": 2.15, "within_2.7_A": {"pairs_per_nm2": 4.2, "mean_A": 2.19}}, "Si-Al": {"shortest_A": 2.7, "within_2.78_A": {"pairs_per_nm2": 2.8, "mean_A": 2.71}}, "Si-N": {"shortest_A": 1.78, "within_2.18_A": {"pairs_per_nm2": 8.5, "mean_A": 1.81}}}, "work_of_parting_one_layer_within_the_wire_J_m2": 3.26, "found_by": "learned potentials' searches over translations and the number of the wire's formula units, with the lowest forms relaxed in r²SCAN. The orientation and termination were chosen, and the interface was kept sharp."}, "in_the_perfect_crystal": [{"defect": "N as an interstitial", "searched": {"PET-MAD": {"starts": 30, "forms": 3, "paths": 164}, "r²SCAN": {"forms": 2, "paths": 9, "further_tops_looked_at": 11}}, "forms": [{"form": "A", "N": {"neighbours_A": {"Si": [1.75, 1.76], "Mo": [2.05, 2.05]}, "next_atom_beyond_those_A": 2.48, "Voronoi_volume_A3": 8.5, "Bader_charge_e": -2.16}, "over_the_lowest_form_eV": {"r²SCAN": 0.0}}, {"form": "B", "N": {"neighbours_A": {"Si": [1.72, 1.72], "Mo": [1.97]}, "next_atom_beyond_those_A": 2.34, "Voronoi_volume_A3": 9.6, "Bader_charge_e": -2.12}, "over_the_lowest_form_eV": {"r²SCAN": 0.49}}], "main_hops": [{"hop": 1, "between_forms": ["B", "B"], "atoms_that_move_A": [["N", 0.82]], "N_at_the_top": {"neighbours_A": {"Si": [1.72, 1.72], "Mo": [2.03, 2.03]}, "next_atom_beyond_those_A": 2.87, "Voronoi_volume_A3": 9.4, "Bader_charge_e": -2.11}, "top_over_its_two_ends_eV": {"r²SCAN": [0.21, 0.21]}, "top_over_the_lowest_form_eV": {"r²SCAN": 0.7}}, {"hop": 2, "between_forms": ["A", "B"], "atoms_that_move_A": [["N", 1.56]], "N_at_the_top": {"neighbours_A": {"Si": [1.73, 1.89], "Mo": [1.97, 1.97]}, "next_atom_beyond_those_A": 2.48, "Voronoi_volume_A3": 9.0, "Bader_charge_e": -2.01}, "top_over_its_two_ends_eV": {"r²SCAN": [0.96, 0.47]}, "top_over_the_lowest_form_eV": {"r²SCAN": 0.96}}], "lowest_route_in_any_direction": {"hops_in_a_repeat": 3, "repeat_A": 3.2, "highest_hop": 2, "migration_barrier_eV": {"r²SCAN": 0.96, "PBEsol": 0.94, "RPBE": 0.87}}}], "at_the_interface": [{"defect": "N as an interstitial", "searched": {"PET-MAD": {"starts": 224, "forms": 103, "paths": 955}, "r²SCAN": {"forms": 25, "paths": 24, "further_tops_looked_at": 50}}, "forms": [{"form": "A", "N": {"height_A": -1.82, "neighbours_A": {"Si": [1.75, 1.83, 1.87], "Mo": [2.24]}, "next_atom_beyond_those_A": 2.92, "Voronoi_volume_A3": 11.8, "Bader_charge_e": -2.3}, "over_the_lowest_form_eV": {"r²SCAN": 0.0}}, {"form": "B", "N": {"height_A": -1.82, "neighbours_A": {"Si": [1.75, 1.83, 1.87], "Mo": [2.24]}, "next_atom_beyond_those_A": 2.92, "Voronoi_volume_A3": 11.8, "Bader_charge_e": -2.3}, "over_the_lowest_form_eV": {"r²SCAN": 0.0}}, {"form": "C", "N": {"height_A": -1.85, "neighbours_A": {"Si": [1.75, 1.82, 1.87], "Mo": [2.24]}, "next_atom_beyond_those_A": 2.92, "Voronoi_volume_A3": 11.8, "Bader_charge_e": -2.3}, "over_the_lowest_form_eV": {"r²SCAN": 0.01}}, {"form": "D", "N": {"height_A": -1.69, "neighbours_A": {"Si": [1.68, 1.73]}, "next_atom_beyond_those_A": 2.36, "Voronoi_volume_A3": 12.8, "Bader_charge_e": -2.12}, "over_the_lowest_form_eV": {"r²SCAN": 0.44}}, {"form": "E", "N": {"height_A": -1.21, "neighbours_A": {"Si": [1.71, 1.73]}, "next_atom_beyond_those_A": 2.19, "Voronoi_volume_A3": 11.0, "Bader_charge_e": -2.1}, "over_the_lowest_form_eV": {"r²SCAN": 0.61}}, {"form": "F", "N": {"height_A": -1.22, "neighbours_A": {"Si": [1.72, 1.73]}, "next_atom_beyond_those_A": 2.17, "Voronoi_volume_A3": 11.1, "Bader_charge_e": -2.1}, "over_the_lowest_form_eV": {"r²SCAN": 0.63}}, {"form": "G", "N": {"height_A": -1.89, "neighbours_A": {"Si": [1.72, 1.75, 1.97]}, "next_atom_beyond_those_A": 2.29, "Voronoi_volume_A3": 11.9, "Bader_charge_e": -2.25}, "over_the_lowest_form_eV": {"r²SCAN": 0.66}}, {"form": "H", "N": {"height_A": -1.26, "neighbours_A": {"Si": [1.72, 1.75, 1.82]}, "next_atom_beyond_those_A": 2.69, "Voronoi_volume_A3": 11.4, "Bader_charge_e": -2.36}, "atoms_between_sites": ["N", "Si"], "host_atoms_well_off_their_sites": 1, "over_the_lowest_form_eV": {"r²SCAN": 0.72}}, {"form": "I", "N": {"height_A": -1.43, "neighbours_A": {"Si": [1.79, 1.85, 1.88]}, "next_atom_beyond_those_A": 2.41, "Voronoi_volume_A3": 11.8, "Bader_charge_e": -2.2}, "over_the_lowest_form_eV": {"r²SCAN": 1.15}}], "main_hops": [{"hop": 1, "between_forms": ["G", "D"], "atoms_that_move_A": [["N", 1.49]], "N_at_the_top": {"height_A": -1.47, "neighbours_A": {"Si": [1.79, 1.87]}, "next_atom_beyond_those_A": 2.24, "Voronoi_volume_A3": 12.4, "Bader_charge_e": -2.06}, "top_over_its_two_ends_eV": {"r²SCAN": [0.61, 0.83]}, "top_over_the_lowest_form_eV": {"r²SCAN": 1.26}}, {"hop": 2, "between_forms": ["H", "I"], "atoms_that_move_A": [["N", 1.09], ["Si", 0.84]], "N_at_the_top": {"height_A": -1.16, "neighbours_A": {"Si": [1.79, 1.87, 1.91, 2.21]}, "next_atom_beyond_those_A": 2.66, "Voronoi_volume_A3": 10.9, "Bader_charge_e": -2.33}, "top_over_its_two_ends_eV": {"r²SCAN": [0.58, 0.15]}, "top_over_the_lowest_form_eV": {"r²SCAN": 1.29}}, {"hop": 3, "between_forms": ["B", "E"], "atoms_that_move_A": [["N", 2.22]], "N_at_the_top": {"height_A": -1.39, "neighbours_A": {"Si": [1.79, 1.83]}, "next_atom_beyond_those_A": 2.27, "Voronoi_volume_A3": 12.1, "Bader_charge_e": -2.05}, "top_over_its_two_ends_eV": {"r²SCAN": [1.3, 0.69]}, "top_over_the_lowest_form_eV": {"r²SCAN": 1.3}}, {"hop": 4, "between_forms": ["F", "I"], "atoms_that_move_A": [["N", 0.92]], "N_at_the_top": {"height_A": -1.41, "neighbours_A": {"Si": [1.78, 1.84, 1.95], "Mo": [2.32]}, "next_atom_beyond_those_A": 2.77, "Voronoi_volume_A3": 11.7, "Bader_charge_e": -2.16, "moment_muB": 0.05}, "top_over_its_two_ends_eV": {"r²SCAN": [0.72, 0.21]}, "top_over_the_lowest_form_eV": {"r²SCAN": 1.35}}], "lowest_route_along_[-111]": {"hops_in_a_repeat": 11, "repeat_A": {"[-111]": 4.5, "the normal to [-111]": 7.84}, "highest_hop": 4, "migration_barrier_eV": {"r²SCAN": 1.35, "PBEsol": 1.24, "RPBE": 1.26}}, "lowest_route_along_the_normal_to_[-111]": {"hops_in_a_repeat": 11, "repeat_A": {"[-111]": 4.5, "the normal to [-111]": 7.84}, "highest_hop": 4, "migration_barrier_eV": {"r²SCAN": 1.35, "PBEsol": 1.24, "RPBE": 1.26}}}], "result": {"in the perfect crystal": {"migration_barrier_eV": {"r²SCAN": 0.96, "PBEsol": 0.94, "RPBE": 0.87}}, "along [-111]": {"migration_barrier_eV": {"r²SCAN": 1.35, "PBEsol": 1.24, "RPBE": 1.26}}, "along the normal to [-111]": {"migration_barrier_eV": {"r²SCAN": 1.35, "PBEsol": 1.24, "RPBE": 1.26}}, "segregation_energy_eV_negative_if_bound": {"r²SCAN": -3.89, "PBEsol": -3.5, "RPBE": -3.43}, "easiest_top_over_the_lowest_state_in_the_perfect_crystal_eV": {"r²SCAN": -2.54, "PBEsol": -2.26, "RPBE": -2.17}, "easiest_direction_less_the_perfect_crystal_eV": {"r²SCAN": 0.39, "PBEsol": 0.3, "RPBE": 0.39}, "agreement": "The methods agree on the sign. In r²SCAN, PBEsol and RPBE the migration barrier is higher along the interface. They span 0.09 eV, or 23% of the largest.", "with_the_segregation_energy_counted": {"about": "That difference plus the segregation energy is the change in the activation energy of the flux that this defect carries, while it's dilute and in equilibrium with the perfect crystal. A strongly bound one soon fills its sites, and then gains less. Another defect may carry more.", "easiest_direction_less_the_perfect_crystal_eV": {"r²SCAN": -3.49, "PBEsol": -3.2, "RPBE": -3.04}, "agreement": "The methods agree on the sign. In r²SCAN, PBEsol and RPBE that flux has a lower activation energy along the interface. They span 0.45 eV, or 13% of the largest."}, "log10_rates": {"about": "The common logarithm of (kT/h) exp(−E/kT), per second, with that migration barrier as E. The prefactor is assumed, and entropies and correlation are left out, so it may be off by a few powers of ten. It's for a defect that is already there.", "at_100_C": {"easiest direction": {"r²SCAN": -5.3, "PBEsol": -3.9, "RPBE": -4.1, "spread": 1.4}, "perfect crystal": {"r²SCAN": -0.1, "PBEsol": 0.2, "RPBE": 1.1, "spread": 1.2}}, "at_400_C": {"easiest direction": {"r²SCAN": 3.0, "PBEsol": 3.9, "RPBE": 3.7, "spread": 0.9}, "perfect crystal": {"r²SCAN": 6.0, "PBEsol": 6.1, "RPBE": 6.6, "spread": 0.6}}}}, "structures": {"of": "N as an interstitial, at the interface, relaxed in r²SCAN", "cell_A": [[9.0347, 0.0, 0.0], [4.4959, 7.8367, 0.0], [1.1527, 0.6486, 26.192]], "interface_at_z_A": 13.1, "symbols": "Mo Si Si Mo Si Si Mo Si Si Mo Si Si N N N N N N N N N Al Al Al Al Al Al Al Al Al Mo Si Si Mo Si Si Mo Si Si Mo Si Si Mo Si Si Mo Si Si Mo Si Si Mo Si Si Mo Si Si Mo Si Si Mo Si Si Mo Si Si Mo Si Si Mo Si Si Mo Si Si Mo Si Si Mo Si Si Mo Si Si Mo Si Si Mo Si Si N N N N N N N N N Al Al Al Al Al Al Al Al Al N N N N N N N N N Al Al Al Al Al Al Al Al Al N N N N N N N N N Al Al Al Al Al Al Al Al Al Si Si Mo Si Si Si Si Mo Mo N", "lowest_form_A": [[9.97, 1.0, 24.8], [3.21, 2.31, 24.91], [9.95, 3.62, 24.79], [5.44, 1.0, 24.95], [7.7, 2.29, 24.82], [5.39, 3.58, 24.9], [12.21, 4.9, 24.95], [5.43, 6.22, 24.81], [12.15, 7.5, 24.74], [7.68, 4.9, 24.84], [9.95, 6.22, 24.81], [7.7, 7.52, 24.8], [4.28, 1.22, 21.63], [5.8, 3.82, 21.65], [7.31, 6.45, 21.56], [7.33, 1.23, 21.64], [8.83, 3.82, 21.56], [10.3, 6.43, 21.68], [10.33, 1.21, 21.51], [11.82, 3.8, 21.62], [13.35, 6.43, 21.63], [4.3, 2.95, 22.34], [5.85, 5.56, 22.3], [7.25, 8.18, 22.23], [7.34, 3.0, 22.3], [8.76, 5.53, 22.29], [10.31, 8.2, 22.34], [10.3, 2.91, 22.22], [11.84, 5.55, 22.33], [13.35, 8.19, 22.27], [5.4, 6.22, 0.89], [7.67, 7.52, 0.88], [0.88, 0.98, 0.88], [9.93, 6.22, 0.92], [12.19, 7.53, 0.82], [5.41, 0.98, 0.89], [3.15, 2.29, 0.96], [5.42, 3.61, 0.88], [3.14, 4.91, 0.88], [7.67, 2.3, 0.89], [9.93, 3.61, 0.88], [7.65, 4.9, 0.85], [6.54, 4.25, 3.16], [8.8, 5.56, 3.14], [6.52, 6.85, 3.15], [11.06, 4.25, 3.17], [4.29, 5.56, 3.14], [11.04, 6.86, 3.14], [4.29, 0.33, 3.18], [6.56, 1.64, 3.14], [4.28, 2.94, 3.16], [8.81, 0.33, 3.15], [2.04, 1.64, 3.16], [8.79, 2.94, 3.14], [7.67, 2.28, 5.41], [9.94, 3.6, 5.39], [7.65, 4.89, 5.42], [3.16, 2.29, 5.43], [5.43, 3.6, 5.42], [3.15, 4.9, 5.39], [9.92, 6.2, 5.42], [12.19, 7.51, 5.4], [5.41, 0.97, 5.43], [5.41, 6.2, 5.41], [7.68, 7.52, 5.43], [0.9, 0.97, 5.4], [8.82, 0.31, 7.63], [2.05, 1.63, 7.66], [8.79, 2.92, 7.63], [4.3, 0.32, 7.71], [6.56, 1.62, 7.69], [4.31, 2.91, 7.68], [11.06, 4.24, 7.66], [4.3, 5.55, 7.65], [11.03, 6.85, 7.66], [6.54, 4.24, 7.68], [8.78, 5.57, 7.69], [6.52, 6.86, 7.7], [5.32, 6.22, 9.87], [7.66, 7.46, 10.12], [0.94, 0.99, 9.87], [9.86, 6.23, 9.96], [12.13, 7.52, 9.87], [5.43, 1.01, 10.06], [3.22, 2.26, 9.95], [5.44, 3.57, 10.08], [3.21, 4.79, 9.78], [7.78, 2.25, 9.81], [9.83, 3.72, 9.75], [7.56, 4.94, 10.11], [4.27, 3.0, 13.91], [5.81, 5.6, 13.96], [7.3, 8.19, 13.95], [7.31, 2.97, 14.06], [8.84, 5.55, 13.95], [10.28, 8.2, 13.97], [10.34, 2.96, 14.16], [11.82, 5.59, 14.15], [13.31, 8.2, 14.21], [4.29, 1.26, 14.58], [5.78, 3.85, 14.59], [7.34, 6.44, 14.58], [7.3, 1.22, 14.72], [8.85, 3.83, 14.72], [10.32, 6.46, 14.67], [1.29, 1.23, 14.71], [2.77, 3.87, 14.71], [4.27, 6.47, 14.72], [4.31, 1.24, 16.48], [5.8, 3.84, 16.49], [7.31, 6.44, 16.48], [7.29, 1.23, 16.59], [8.8, 3.84, 16.58], [10.3, 6.46, 16.56], [1.3, 1.21, 16.59], [2.8, 3.84, 16.58], [4.3, 6.44, 16.6], [4.3, 2.97, 17.19], [5.81, 5.57, 17.18], [7.31, 8.18, 17.16], [7.29, 2.97, 17.2], [8.81, 5.59, 17.2], [10.29, 8.2, 17.22], [10.33, 2.96, 17.19], [11.82, 5.58, 17.22], [13.31, 8.19, 17.2], [4.31, 2.96, 19.07], [5.8, 5.56, 19.07], [7.32, 8.18, 19.04], [7.3, 2.96, 19.08], [8.81, 5.58, 19.07], [10.3, 8.18, 19.11], [10.33, 2.96, 19.06], [11.81, 5.58, 19.11], [13.3, 8.18, 19.08], [4.3, 1.22, 19.74], [5.8, 3.83, 19.75], [7.31, 6.45, 19.7], [7.32, 1.22, 19.75], [8.82, 3.83, 19.69], [10.31, 6.44, 19.78], [1.3, 1.21, 19.65], [2.79, 3.82, 19.73], [4.3, 6.44, 19.74], [10.76, 8.07, 12.22], [3.69, 3.4, 12.22], [10.27, 2.78, 11.95], [2.31, 0.47, 12.21], [5.31, 5.98, 12.29], [9.43, 5.14, 12.26], [7.8, 2.72, 12.38], [8.78, 0.4, 12.05], [11.86, 5.77, 11.94], [6.83, 3.67, 11.27]], "top_of_the_easiest_route_A": [[9.97, 1.0, 24.8], [3.21, 2.31, 24.91], [9.95, 3.62, 24.79], [5.44, 1.0, 24.95], [7.7, 2.29, 24.82], [5.39, 3.58, 24.9], [12.21, 4.9, 24.95], [5.43, 6.22, 24.81], [12.15, 7.5, 24.74], [7.68, 4.9, 24.84], [9.95, 6.22, 24.81], [7.7, 7.52, 24.8], [4.28, 1.22, 21.63], [5.8, 3.82, 21.65], [7.31, 6.45, 21.56], [7.33, 1.23, 21.64], [8.83, 3.82, 21.56], [10.3, 6.43, 21.68], [10.33, 1.21, 21.51], [11.82, 3.8, 21.62], [13.35, 6.43, 21.63], [4.3, 2.95, 22.34], [5.85, 5.56, 22.3], [7.25, 8.18, 22.23], [7.34, 3.0, 22.3], [8.76, 5.53, 22.29], [10.31, 8.2, 22.34], [10.3, 2.91, 22.22], [11.84, 5.55, 22.33], [13.35, 8.19, 22.27], [5.4, 6.22, 0.88], [7.66, 7.53, 0.88], [0.88, 0.99, 0.88], [9.93, 6.23, 0.91], [12.19, 7.54, 0.82], [5.41, 0.99, 0.88], [3.15, 2.3, 0.95], [5.42, 3.62, 0.88], [3.14, 4.92, 0.88], [7.67, 2.31, 0.88], [9.93, 3.62, 0.88], [7.65, 4.91, 0.84], [6.54, 4.27, 3.15], [8.8, 5.59, 3.13], [6.52, 6.88, 3.14], [11.05, 4.27, 3.16], [4.29, 5.59, 3.13], [11.04, 6.88, 3.13], [4.29, 0.35, 3.17], [6.56, 1.66, 3.13], [4.28, 2.96, 3.15], [8.8, 0.35, 3.15], [2.03, 1.66, 3.15], [8.78, 2.96, 3.13], [7.67, 2.31, 5.41], [9.93, 3.63, 5.38], [7.65, 4.93, 5.39], [3.15, 2.33, 5.41], [5.43, 3.64, 5.41], [3.14, 4.93, 5.37], [9.92, 6.22, 5.42], [12.18, 7.55, 5.39], [5.4, 1.0, 5.41], [5.4, 6.25, 5.4], [7.67, 7.55, 5.42], [0.89, 1.0, 5.4], [8.8, 0.37, 7.67], [2.04, 1.66, 7.65], [8.78, 2.98, 7.62], [4.28, 0.36, 7.67], [6.54, 1.66, 7.68], [4.29, 2.94, 7.63], [11.04, 4.28, 7.66], [4.3, 5.6, 7.62], [11.02, 6.9, 7.66], [6.54, 4.27, 7.63], [8.77, 5.62, 7.7], [6.53, 6.89, 7.7], [5.37, 6.2, 9.87], [7.69, 7.5, 10.1], [0.96, 1.0, 9.87], [9.88, 6.33, 9.95], [12.16, 7.52, 9.87], [5.41, 1.12, 10.06], [3.21, 2.31, 9.92], [5.43, 3.65, 9.78], [3.2, 4.83, 9.74], [7.66, 2.31, 9.91], [9.81, 3.76, 9.77], [7.58, 4.94, 10.31], [4.26, 2.95, 13.92], [5.8, 5.53, 13.97], [7.32, 8.15, 13.95], [7.31, 2.93, 14.05], [8.83, 5.52, 13.97], [10.32, 8.14, 14.02], [10.32, 2.91, 14.16], [11.81, 5.54, 14.16], [13.33, 8.14, 14.2], [4.31, 1.21, 14.59], [5.77, 3.79, 14.61], [7.32, 6.4, 14.58], [7.33, 1.17, 14.74], [8.84, 3.79, 14.72], [10.32, 6.39, 14.71], [1.3, 1.19, 14.71], [2.76, 3.81, 14.71], [4.26, 6.41, 14.73], [4.32, 1.2, 16.48], [5.8, 3.8, 16.5], [7.31, 6.41, 16.48], [7.3, 1.2, 16.6], [8.8, 3.81, 16.58], [10.3, 6.43, 16.58], [1.31, 1.18, 16.58], [2.8, 3.81, 16.59], [4.3, 6.4, 16.6], [4.3, 2.93, 17.2], [5.81, 5.54, 17.19], [7.32, 8.15, 17.16], [7.29, 2.94, 17.21], [8.8, 5.56, 17.21], [10.29, 8.16, 17.23], [10.33, 2.93, 17.19], [11.82, 5.55, 17.23], [13.32, 8.15, 17.21], [4.31, 2.94, 19.08], [5.8, 5.54, 19.07], [7.32, 8.16, 19.04], [7.3, 2.94, 19.09], [8.81, 5.56, 19.08], [10.3, 8.16, 19.11], [10.32, 2.95, 19.06], [11.81, 5.56, 19.12], [13.31, 8.16, 19.08], [4.3, 1.2, 19.75], [5.8, 3.81, 19.75], [7.3, 6.43, 19.7], [7.32, 1.2, 19.75], [8.82, 3.81, 19.7], [10.31, 6.42, 19.78], [1.3, 1.2, 19.65], [2.79, 3.81, 19.74], [4.3, 6.42, 19.75], [10.82, 7.9, 12.33], [3.71, 3.35, 12.22], [10.23, 2.74, 11.95], [2.36, 0.48, 12.2], [5.25, 5.8, 12.29], [9.28, 5.1, 12.24], [7.73, 2.66, 12.36], [8.88, 0.3, 12.05], [11.81, 5.7, 11.96], [6.3, 1.72, 11.69]]}, "run_times": ["search for forms and paths on the learned potential PET-MAD (154 atoms): 5,985 s on 16 vCPUs (Intel Xeon).", "r²SCAN relaxations of forms, paths and saddles in the DFT code, 19 runs (154 atoms): 10 to 246 s each on one H100.", "force constants on the learned potential PET-MAD, from which DFT's optimiser starts, 14 runs (154 atoms): 36 to 290 s each on 8 vCPUs (AMD EPYC, Intel Xeon).", "search for forms and paths on the learned potential PET-MAD, 29 runs (82 to 154 atoms): 7 to 2,316 s each on 8 vCPUs (AMD EPYC, Intel Xeon).", "r²SCAN single point, with a search for lower electronic states, in the DFT code, 15 runs (154 to 433 atoms): 39 to 118 s each on one H100.", "PBEsol stresses of the perfect crystal, for its lattice, in the DFT code (3 atoms): 20 s on 16 vCPUs (AMD EPYC).", "PBEsol single point, with a search for lower electronic states, in the DFT code, 6 runs (154 to 433 atoms): 21 to 38 s each on one H100.", "RPBE stresses of the perfect crystal, for its lattice, in the DFT code (3 atoms): 19 s on 16 vCPUs (AMD EPYC).", "RPBE single point, with a search for lower electronic states, in the DFT code, 6 runs (154 to 433 atoms): 22 to 40 s each on one H100.", "r²SCAN single point, with a search for lower electronic states, in the DFT code (153 atoms): 66 s on one H200.", "PBEsol single point, with a search for lower electronic states, in the DFT code (153 atoms): 22 s on one H200.", "RPBE single point, with a search for lower electronic states, in the DFT code (153 atoms): 23 s on one H200.", "r²SCAN relaxations of forms, paths and saddles in the DFT code, 17 runs (82 atoms): 27 to 2,295 s each on 8 vCPUs (AMD EPYC, Intel Xeon).", "r²SCAN single point, with a search for lower electronic states, in the DFT code, 6 runs (81 to 82 atoms): 309 to 821 s each on 8 vCPUs (AMD EPYC, Intel Xeon).", "PBEsol single point, with a search for lower electronic states, in the DFT code, 4 runs (81 to 82 atoms): 153 to 336 s each on 8 vCPUs (AMD EPYC, Intel Xeon).", "RPBE single point, with a search for lower electronic states, in the DFT code, 4 runs (81 to 82 atoms): 123 to 181 s each on 8 vCPUs (AMD EPYC).", "r²SCAN relaxation (82 atoms): 100 s on 8 vCPUs (AMD EPYC).", "rev-vdW-DF2 stresses of the perfect crystal, for its lattice, in the DFT code (3 atoms): 36 s on 16 vCPUs (Intel Xeon).", "rev-vdW-DF2 single point, with a search for lower electronic states, in the DFT code, 2 runs (81 to 82 atoms): 142 to 218 s each on 8 vCPUs (AMD EPYC, Intel Xeon).", "r²SCAN relaxation (433 atoms): 20 s on one H100.", "rev-vdW-DF2 single point, with a search for lower electronic states, in the DFT code, 2 runs (432 to 433 atoms): 28 to 55 s each on one H100."]}